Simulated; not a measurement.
{"material": "Pm-3m RuAl(110) on I4/mmm La₂O₂Te(103)", "family": "metals on semiconductors and insulators", "design": {"substrate": "La2O2Te", "film": "RuAl", "fit": 1}, "method": "One abrupt interface between two stoichiometric slabs in vacuum, at 0 K, with the film strained to the substrate. Indices are on the axes of each space group's standard setting. Each crystal was relaxed beforehand in r²SCAN+rVV10 in VASP. The learned potential PET-MAD ranked its faces and endings, and with D3 chose the arrangement, and but for magnetic metals and some other magnets set the film's thinning and inner displacements and each slab's far face, which DFT holds as they are. r²SCAN+rVV10 in our DFT code (PAW, 480 eV, dipole correction) relaxed up to 6 Å on each side of the interface, and the same atoms of each slab alone, for up to three pairs of endings. The values are those of the pair with the highest work of separation less the cost of its two cuts, which is the potential's less what the bare slabs gain in DFT. Band edges are those of the unstrained bulk crystals in HSE06, plus any spin–orbit shift from r²SCAN in VASP, lined up by the atoms' potentials in each slab's middle, and followed to the interface along any field there.", "check_against_measurements": {"summary": "The barriers were compared with published measurements on 249 pairs, whatever face was measured and with a pair's two barriers related by its measured gap, and were 0.45 eV off for electrons and 0.53 for holes (root mean square), with the largest misses on wide gaps. Their differences between two substrates under one metal beat predicting none, though for electrons only narrowly without the gaps of over 5 eV, but those between two metals on one substrate didn't: they were 0.44 eV off against 0.38, though 70% of those measured at 0.2 eV or more had the right sign. The works were compared with those of 62 pairs, mostly from liquid drops on ceramics or glass and then raised by 28% (the median by which the solid metals' calculated surface energies exceed their liquids' measured surface tensions), and were 0.76 J/m² too high on average, most of all on nitrides, SiC and diamond, and their differences were worse than predicting none (1.04 against 0.54 J/m²). The dipole is unchecked. Where two metals' barriers were calculated to differ by 0.65 eV or more, the measured difference was typically a third of that, so a ranking of metals is the calculation's, and may not hold in real contacts. The 25 electron barriers that were calculated at 0.6 eV or less, with 1.5 eV or more for holes, were 0.5 eV too low on average. About a fifth of the library was added after this comparison: most of its magnets, ordered alloys and semimetals, every crystal of over 24 atoms, and those with Pr, Nd or a noble gas. Eleven electron barriers with those metals, seven of them Cr's, were then 0.77 eV off, or 0.43 without Cr on BN, which was 2.2 eV too low. Three more were stopped unfinished.", "properties": {"electron barrier": {"bar": "missed, with an error in a change of substrate of 0.63 eV, against a bar of 0.40 and 1.31 for predicting no change", "least_change_taken_as_resolved": "0.65 eV"}, "hole barrier": {"bar": "missed, with an error in a change of substrate of 0.80 eV, against a bar of 0.40 and 1.71 for predicting no change", "least_change_taken_as_resolved": "0.8 eV"}}, "failed": {"a barrier's change between two metals on one substrate": "an error of 0.44 eV, against a bar of 0.40 and 0.38 for predicting no change", "work of separation": "an error in a change of 1.04 J/m², against a bar of 0.45 and 0.54 for predicting no change"}}, "known_limit": "Against measurements of liquid metals on crystals with a gap, this method's works of separation did worse than predicting no change. They are those of ideal, clean faces, and can be many times the measured ones, above all on diamond, SiC and nitrides. Our DFT code often warns that a k-mesh, which is shifted off Γ, lacks the crystal's symmetry. For 107 bulk crystals with that warning, the HSE06 gaps were within 0.1 eV of VASP's. Its effect on the slabs is untested.", "warnings": ["Nothing tests how far the two crystals would react in time, or whether this interface could be grown. Other faces, endings or oxygen contents can give very different values."], "substrate": {"formula": "La2O2Te", "space_group": "I4/mmm", "lattice_lengths_A": [4.113, 4.113, 13.07], "face": "(103)", "cells_in_the_ending": 1, "outer_planes_before_relaxing": "O, La₂Te at 0.7 Å, O at 1.5 Å, O at 3.0 Å", "on_the_relaxed_bare_face": "each element's outermost atom lies at a depth of 0.0 Å for O, 0.7 Å for Te and 0.7 Å for La", "hse06_gap_eV": 2.62, "r2scan_rvv10_gap_without_spin_orbit_coupling_eV": 2.46, "spin_orbit_coupling_included": true, "bare_ionisation_energy_eV": 4.29, "bare_electron_affinity_eV": 1.68}, "film": {"formula": "RuAl", "space_group": "Pm-3m", "lattice_lengths_A": [2.979, 2.979, 2.979], "face": "(110)", "cells_in_the_ending": 1, "outer_planes_before_relaxing": "RuAl, RuAl at 2.1 Å", "on_the_relaxed_bare_face": "each element's outermost atom lies at a depth of 0.0 Å for Ru and 0.1 Å for Al", "note": "The lattice lengths are the unstrained crystal's, and the bare levels the strained film's.", "bare_work_function_eV": 4.86}, "fit": "6 cells of RuAl(110) on 2 of La₂O₂Te(103), with [1-10] along [010], in 73.9 Å² and 142 atoms; the film is strained by +0.6% and −2.4% in the plane and +0.7% along its normal", "values": {"electron_barrier_eV": 1.47, "hole_barrier_eV": 1.15, "work_of_separation_J_per_m2": 1.5, "shortest_distance_across_A": 1.89, "interface_dipole_eV": 1.72}, "standard_errors": {}, "definitions": {"electron_barrier_eV": "The substrate's conduction edge less the Fermi level.", "hole_barrier_eV": "The Fermi level less the substrate's valence edge.", "work_of_separation_J_per_m2": "The energy to part the interface into two relaxed slabs, with the film still strained.", "shortest_distance_across_A": "The shortest distance between an atom of the substrate and one of the film.", "interface_dipole_eV": "How far joining raises the film's levels against the substrate's, from where a common vacuum level puts them."}, "search": ["the learned potential PET-MAD, with D3's dispersion, relaxed 32 placings, and has a work of separation of 1.64 J/m² for this one", "La₂O₂Te ends, before relaxing and in one cell of its face, in O, La₂Te at 0.7 Å, O at 1.5 Å, O at 3.0 Å", "RuAl ends, before relaxing and in one cell of its face, in RuAl, RuAl at 2.1 Å"], "other_endings": [], "bonding": "shortest distance across 1.89 Å (Al–O, the film's atom first); contacts within 1.17 times their covalent radii and 0.7 Å of both atoms' shortest: Al–O 1.4 per nm² at 1.89 Å, Ru–O 1.4 per nm² at 2.11 Å, Ru–La 5.4 per nm² at 2.71–3.61 Å, Ru–Te 4.1 per nm² at 2.71–2.95 Å, Al–Te 2.7 per nm² at 2.88–2.91 Å, Al–La 4.1 per nm² at 3.24–3.59 Å", "structure": {"cell_A": [[4.113, 0.0, 0.0], [0.0, 17.974, 0.0], [0.0, 0.0, 46.08]], "symbols": "O La Te La O O La Te La O O La Te La O O La Te La O O La Te La O O La Te La O O La Te La O O La Te La O O La Te La O O La Te La O O La Te La O O La Te La O O La Te La O O La Te La O Ru Al Ru Al Ru Al Ru Al Ru Al Ru Al Ru Al Ru Al Ru Al Ru Al Ru Al Ru Al Ru Al Ru Al Ru Al Ru Al Ru Al Ru Al Ru Al Ru Al Ru Al Ru Al Ru Al Ru Al Ru Al Ru Al Ru Al Ru Al Ru Al Ru Al Ru Al Ru Al Ru Al Ru Al Ru Al Ru Al", "substrate_atoms": 70, "positions_from_the_learned_potential_A": [[2.06, 4.05, 7.1], [2.05, 1.77, 7.77], [2.05, 7.93, 7.76], [4.11, 4.91, 7.8], [4.11, 2.67, 8.51], [2.06, 1.33, 10.03], [4.11, 8.0, 10.63], [2.06, 5.1, 10.71], [4.11, 2.17, 10.86], [2.06, 8.9, 11.49], [0.0, 7.51, 12.97], [4.11, 5.23, 13.64], [2.06, 2.31, 13.72], [2.06, 8.38, 13.79], [2.06, 6.09, 14.46], [0.0, 4.68, 15.96], [4.11, 2.4, 16.63], [0.0, 8.47, 16.71], [2.06, 5.55, 16.78], [2.06, 3.27, 17.45], [0.0, 1.86, 18.95], [2.06, 8.57, 19.62], [0.0, 5.65, 19.7], [2.06, 2.73, 19.77], [2.06, 0.45, 20.44], [2.06, 8.08, 21.98], [2.06, 5.8, 22.68], [4.11, 2.86, 22.64], [0.0, 8.95, 22.76], [0.0, 6.7, 23.49], [2.06, 5.18, 24.96], [2.06, 2.84, 25.5], [0.0, 0.05, 25.58], [0.01, 6.0, 25.85], [0.01, 3.56, 26.23], [0.0, 13.03, 7.1], [4.11, 10.76, 7.77], [4.11, 16.92, 7.76], [2.05, 13.89, 7.8], [2.06, 11.66, 8.51], [0.0, 10.32, 10.03], [2.05, 16.99, 10.63], [0.0, 14.09, 10.71], [2.06, 11.16, 10.86], [4.11, 17.89, 11.49], [2.06, 16.49, 12.97], [2.06, 14.21, 13.64], [0.0, 11.29, 13.72], [0.0, 17.36, 13.79], [0.0, 15.08, 14.46], [2.06, 13.67, 15.96], [2.06, 11.39, 16.63], [2.06, 17.46, 16.71], [0.0, 14.54, 16.78], [0.0, 12.26, 17.45], [2.06, 10.85, 18.95], [4.11, 17.55, 19.62], [2.06, 14.63, 19.7], [0.0, 11.72, 19.77], [0.0, 9.43, 20.44], [0.0, 17.05, 21.91], [4.11, 14.75, 22.55], [2.05, 11.79, 22.82], [2.06, 17.93, 22.71], [2.06, 15.65, 23.29], [0.0, 14.36, 24.86], [4.11, 12.17, 25.81], [2.07, 9.05, 26.09], [2.05, 15.35, 25.59], [2.06, 13.16, 26.46], [2.07, 3.04, 38.98], [0.01, 4.54, 38.94], [0.01, 3.04, 36.86], [2.07, 4.54, 36.89], [2.07, 3.04, 34.78], [0.01, 4.54, 34.76], [0.01, 3.03, 32.66], [2.07, 4.53, 32.68], [2.07, 3.03, 30.58], [0.01, 4.5, 30.55], [0.01, 3.12, 28.26], [2.07, 4.54, 28.59], [2.07, 6.04, 38.98], [0.01, 7.54, 38.94], [0.01, 6.04, 36.86], [2.07, 7.53, 36.89], [2.07, 6.04, 34.78], [0.01, 7.53, 34.76], [0.01, 6.04, 32.65], [2.07, 7.54, 32.67], [2.07, 6.04, 30.59], [0.01, 7.57, 30.53], [0.01, 6.05, 28.48], [2.07, 7.52, 28.54], [2.07, 9.03, 38.98], [0.01, 10.53, 38.94], [0.01, 9.03, 36.86], [2.07, 10.53, 36.89], [2.07, 9.03, 34.78], [0.01, 10.53, 34.76], [0.01, 9.03, 32.65], [2.07, 10.53, 32.66], [2.07, 9.03, 30.53], [0.01, 10.48, 30.56], [0.01, 9.04, 28.18], [2.07, 10.52, 28.55], [2.07, 12.03, 38.98], [0.01, 13.53, 38.94], [0.01, 12.03, 36.86], [2.07, 13.53, 36.89], [2.07, 12.03, 34.78], [0.01, 13.53, 34.76], [0.01, 12.02, 32.66], [2.07, 13.52, 32.67], [2.07, 12.04, 30.54], [0.01, 13.54, 30.59], [0.01, 11.99, 28.57], [2.07, 13.49, 28.32], [2.07, 15.02, 38.98], [0.01, 16.52, 38.94], [0.01, 15.02, 36.86], [2.07, 16.52, 36.89], [2.07, 15.02, 34.78], [0.01, 16.52, 34.76], [0.01, 15.03, 32.66], [2.07, 16.52, 32.67], [2.07, 15.01, 30.55], [0.01, 16.55, 30.55], [0.02, 15.03, 28.52], [2.07, 16.56, 28.59], [2.07, 0.05, 38.98], [0.01, 1.54, 38.94], [0.01, 0.04, 36.86], [2.07, 1.54, 36.89], [2.07, 0.04, 34.78], [0.01, 1.54, 34.76], [0.01, 0.05, 32.65], [2.07, 1.54, 32.68], [2.07, 0.06, 30.57], [0.01, 1.55, 30.49], [0.01, 0.03, 28.27], [2.07, 1.56, 28.55]], "relaxed_positions_A": [[2.06, 4.05, 7.1], [2.05, 1.77, 7.77], [2.05, 7.93, 7.76], [4.11, 4.91, 7.8], [4.11, 2.67, 8.51], [2.06, 1.33, 10.03], [4.11, 8.0, 10.63], [2.06, 5.1, 10.71], [4.11, 2.17, 10.86], [2.06, 8.9, 11.49], [0.0, 7.51, 12.97], [4.11, 5.23, 13.64], [2.06, 2.31, 13.72], [2.06, 8.38, 13.79], [2.06, 6.09, 14.46], [0.0, 4.68, 15.96], [4.11, 2.4, 16.63], [0.0, 8.47, 16.71], [2.06, 5.55, 16.78], [2.06, 3.27, 17.45], [0.0, 1.86, 18.95], [2.06, 8.57, 19.62], [0.0, 5.65, 19.7], [2.06, 2.73, 19.77], [2.06, 0.45, 20.44], [2.06, 8.07, 21.98], [2.06, 5.76, 22.69], [4.12, 2.85, 22.64], [0.0, 8.93, 22.77], [0.0, 6.68, 23.51], [2.06, 5.13, 24.96], [2.06, 2.79, 25.53], [0.0, 0.05, 25.58], [0.01, 5.95, 25.87], [0.01, 3.53, 26.25], [0.0, 13.03, 7.1], [4.11, 10.76, 7.77], [4.11, 16.92, 7.76], [2.05, 13.89, 7.8], [2.06, 11.66, 8.51], [0.0, 10.32, 10.03], [2.05, 16.99, 10.63], [0.0, 14.09, 10.71], [2.06, 11.16, 10.86], [4.11, 17.89, 11.49], [2.06, 16.49, 12.97], [2.06, 14.21, 13.64], [0.0, 11.29, 13.72], [0.0, 17.36, 13.79], [0.0, 15.08, 14.46], [2.06, 13.67, 15.96], [2.06, 11.39, 16.63], [2.06, 17.46, 16.71], [0.0, 14.54, 16.78], [0.0, 12.26, 17.45], [2.06, 10.85, 18.95], [4.11, 17.55, 19.62], [2.06, 14.63, 19.7], [0.0, 11.72, 19.77], [0.0, 9.43, 20.44], [0.0, 17.03, 21.91], [4.12, 14.72, 22.58], [2.06, 11.77, 22.81], [2.06, 17.9, 22.72], [2.06, 15.62, 23.3], [0.0, 14.32, 24.89], [4.12, 12.14, 25.87], [2.07, 9.02, 26.12], [2.06, 15.34, 25.63], [2.06, 13.14, 26.47], [2.07, 3.02, 39.05], [0.01, 4.52, 39.01], [0.01, 3.02, 36.93], [2.07, 4.51, 36.96], [2.07, 3.02, 34.84], [0.01, 4.51, 34.83], [0.01, 3.0, 32.72], [2.07, 4.5, 32.74], [2.07, 3.01, 30.63], [0.01, 4.48, 30.63], [0.01, 3.12, 28.33], [2.07, 4.54, 28.66], [2.07, 6.01, 39.05], [0.01, 7.51, 39.01], [0.01, 6.01, 36.93], [2.07, 7.51, 36.96], [2.07, 6.01, 34.84], [0.01, 7.51, 34.83], [0.01, 6.01, 32.72], [2.07, 7.53, 32.73], [2.07, 6.03, 30.67], [0.01, 7.56, 30.6], [0.01, 6.03, 28.58], [2.07, 7.49, 28.6], [2.07, 9.01, 39.05], [0.01, 10.51, 39.01], [0.01, 9.01, 36.93], [2.07, 10.51, 36.96], [2.07, 9.01, 34.84], [0.01, 10.51, 34.83], [0.01, 9.01, 32.74], [2.07, 10.5, 32.71], [2.07, 9.01, 30.58], [0.01, 10.44, 30.64], [0.01, 9.02, 28.24], [2.07, 10.5, 28.6], [2.07, 12.01, 39.05], [0.01, 13.5, 39.01], [0.01, 12.0, 36.93], [2.07, 13.5, 36.96], [2.07, 12.0, 34.84], [0.01, 13.5, 34.83], [0.01, 12.0, 32.73], [2.07, 13.5, 32.74], [2.07, 12.02, 30.62], [0.01, 13.52, 30.68], [0.01, 11.99, 28.65], [2.07, 13.44, 28.34], [2.07, 15.0, 39.05], [0.01, 16.5, 39.01], [0.01, 15.0, 36.93], [2.07, 16.5, 36.96], [2.07, 15.0, 34.84], [0.01, 16.5, 34.83], [0.01, 15.02, 32.73], [2.07, 16.51, 32.72], [2.07, 14.97, 30.64], [0.01, 16.52, 30.61], [0.01, 14.98, 28.57], [2.07, 16.5, 28.65], [2.07, 0.02, 39.05], [0.01, 1.52, 39.01], [0.01, 0.02, 36.93], [2.07, 1.52, 36.96], [2.07, 0.02, 34.84], [0.01, 1.52, 34.83], [0.01, 0.04, 32.71], [2.07, 1.52, 32.73], [2.07, 0.03, 30.61], [0.01, 1.52, 30.51], [0.01, -0.03, 28.29], [2.07, 1.53, 28.6]], "largest_force_eV_per_A": 0.069}, "run_times": ["structure search with the learned potential PET-MAD and D3 (142 atoms): 241 s on 16 vCPUs (AMD EPYC).", "r²SCAN+rVV10 potentials and edges of a bulk crystal in our DFT code (5 atoms): 6 s on 16 vCPUs (AMD EPYC).", "HSE06 band edges of a bulk crystal in our DFT code (5 atoms): 17 s on 16 vCPUs (Intel Xeon).", "r²SCAN+rVV10 relaxation of a slab in our DFT code, 3 runs (70 to 142 atoms): 113 to 555 s each on 16 vCPUs (AMD EPYC).", "r²SCAN+rVV10 single point of a slab in our DFT code, 3 runs (70 to 142 atoms): 59 to 348 s each on 16 vCPUs (AMD EPYC, Intel Xeon)."]}